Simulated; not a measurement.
{"series": "Adsorption of InMe3 on rutile TiO₂(110)", "what_changes": "how the surface is ended", "about": "These values are gathered from the members' own records, and the series may have further members that aren't given here. A pair of members is compared in the methods that have both. The methods disagree on it if two put it in opposite orders, each by more than any stated margin, and it's otherwise too close to tell if one is within that margin. Signs are counted likewise. A percentage is null where the mean size is within the margin. Agreement between methods doesn't show that they're right.", "quantities": [{"quantity": "adsorption energy, in eV", "methods_and_checks": ["Plane-wave PAW DFT, with one adsorbate in a periodic slab's cell. A learned potential proposed the poses, r²SCAN+rVV10 relaxed the best, and the other functionals took its lowest structure, which they relaxed again on metals and left as it was elsewhere, so another form may be lower in them. Each value is for the lowest structure found in which the adsorbate stays whole, counted from the clean slab and the free adsorbate, and is negative for binding. A member that reacted in every start, or in effect in its lowest structure, is missing. Reactions weren't searched for and no barrier was calculated, so a member with no remark on a lower product may be only metastable too. Members can also differ in their cell, as each one's coverage shows, and unlike surfaces in their slab's thickness and in how fully they're ended."], "members": [{"member": "bare rutile TiO₂(110)", "note": "0.9 per nm²; In partly bonded to the surface's O at 2.49 Å; the search also met a lower product of a reaction, at -1.52 eV in r²SCAN+rVV10; that product may have a partly filled band, so its energy may depend more than usual on the coverage; its class is unchecked against measurements; its own record has a doubt", "r²SCAN+rVV10": -1.05, "rev-vdW-DF2": -0.79, "RPBE-D3": -0.98, "HSE06-D3": -1.16, "ωB97M-V": -1.05}, {"member": "chlorinated rutile TiO₂(110), with 2.6 terminal Cl and 2.6 bridging Cl per nm²", "note": "0.9 per nm²; C bonded to the surface's Ti at 2.13 Å, with 1 In–C bond much stretched; the search also met a lower product of a reaction, at -3.10 eV in r²SCAN+rVV10; its class is unchecked against measurements; its own record has a doubt", "rev-vdW-DF2": -1.08, "RPBE-D3": -1.08, "HSE06-D3": -1.49, "ωB97M-V": -1.43}, {"member": "fluorinated rutile TiO₂(110), with 5.2 terminal F and 5.2 bridging F per nm²", "note": "0.9 per nm²; In bonded to the surface's F at 2.22 Å, with 1 In–C bond much stretched; counted from a metastable form of the clean slab; the search also met a lower product of a reaction, at -3.47 eV in r²SCAN+rVV10; its class is unchecked against measurements; its own record has a doubt", "rev-vdW-DF2": -1.09, "RPBE-D3": -1.1, "HSE06-D3": -1.11}]}]}